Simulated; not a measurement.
{"reaction": "CH3CH2SH + cyclo[CH2SiH2CH2SiH2] → CH3CH2SSiH2CH2SiH2CH3", "site": "cyclo[CH2SiH2CH2SiH2] stands for a carbosilane ring of two Si. The surface is a low-k SiOCH.", "what": "Exchange, which opens the ring. It breaks H–S and Si–C, and makes H–C and Si–S.", "about": "In area-selective deposition, unwanted growth often starts at a few sites or flaws of the surface that should stay bare. This is one first reaction at such a site, of a precursor, a fragment of one, an inhibitor, a co-reactant or a by-product. The second reactant is a small molecule that stands for one site of a surface, and its other groups only cap the bonds that would go on into the solid. It's free in the gas, so it lacks the solid's stiffness, crowding and neighbouring sites, and a cap that bends round and binds can set a value or a trend. Each molecule is taken as a monomer, though some dimerise, as many of Al's do. The entropies and rates are those of two free molecules, so they don't give a chance of sticking to a surface. The reaction was listed by rule, so the same pair may react faster in another way, and its molecules may never have been made. A complex may be held by a cap, and needn't be the lowest. Formulas show which atoms were joined at the start, and no multiple bonds.", "method": {"program": "PySCF 2.15.1, in Gaussian basis sets with density fitting. Elements beyond Kr have scalar-relativistic core potentials, and lighter ones no relativity.", "search": "The learned potential OrbMol-v2 searched each molecule's shapes, conformers and spins. It sought the path from random guesses with the bonds half made, and by drawing the free molecules together, and followed each saddle down on both sides. Isomers of one complex are taken to interconvert freely.", "structures": "The lowest few forms of each molecule and the lowest path's saddles were relaxed in ωB97X-D3(BJ), in def2-TZVP with def2-SVP on C and H. So were that path's intermediates, and the reactants' complex and the deepest one where the potential binds them by over 34 kJ/mol, in one whole spin. That functional also gave the harmonic vibrations (by finite differences), the dipoles, the Mayer bond orders and the Hirshfeld charges, whose free atoms are spherical, spin-restricted Hartree–Fock ones.", "energies": "Single points on those structures in def2-TZVPD, with no counterpoise correction. ωB97M-V is the main method, and each molecule has the spin that is lowest in it. Open shells are unrestricted, and so is a singlet saddle, pair's complex or molecule with a partly filled d shell, where ωB97X-D3(BJ) finds that lower. Those states were tested for stability only in that functional, from which the others start. The d⁰ molecules of Cr, Ru and Os were tested too, unless a doubt says otherwise, but are taken as open shells only where all four functionals prefer that by 8 kJ/mol or more, since exact exchange favours it. Other singlet molecules are restricted and untested. r²SCAN has no exact exchange, and usually puts barriers too low. Spin–orbit coupling is left out, but for the levels of free O, OH and halogen atoms, which are from separate first-order PBE0 runs in our DFT code.", "CCSD(T)": "On restricted Hartree–Fock orbitals with a frozen core, in def2-TZVPP, plus MP2's change on going to def2-QZVPP. It isn't extrapolated to a complete basis. Transition metals' outer s and p shells, and the d shells of Ga to Br and In to I, are correlated in these valence bases with no counterpoise correction, which overbinds their saddles and complexes (by up to 26 kJ/mol, or 39%, in a few tests in MP2).", "thermal_terms": "Ideal gases at 1 bar, of rigid rotors with unscaled harmonic vibrations, each in one conformer. The entropy of modes under about 100 cm⁻¹ is damped by Grimme's formula. All the methods share these terms.", "rates": "Transition-state theory from the free reactants over each saddle, with Eckart's tunnelling. That is in series with their meeting, as hard spheres 5 Å across, and with the products' parting, by detailed balance with such a meeting (or for a single product, with its falling apart at kT/h). They're forward rates, in the limit of high pressure, with any complex in a steady state. An error of 10 kJ/mol changes one eightfold at 300 °C. The shared entropies' error can be tenfold too, and isn't in the spread."}, "known_errors": ["Against measurements on small molecules, ωB97M-V missed three of our five marks. Its reaction enthalpies are off by 7 kJ/mol on average (8%) in 27 cases with no transition metal, which passed, and by 20 (24%) in 14 with one, which missed. Its 16 rates of abstraction are off threefold on average, which passed. Its 12 other rates are off twentyfold, and their changes between like cases by 106%, which missed. The worst are its only two of transition metals: Ti(NMe2)4 with NH3 is ten million times too slow, for no known reason, and Fe(CO)4 with H2, which changes spin, 20,000 times too fast. Its 20 activation energies are off by 7 kJ/mol (42%), which missed. In that order CCSD(T), which lacks that Ti case, is off by 6%, 16%, elevenfold, eightfold and 21%. Four more cases have no calculated rate. Nearly all the rates are of silanes and germanes, and none is of Mo, W, Ru, Rh or Ir, nor of an exchange between centres, a silylation, an addition to an oxo or a transfer of O.", "In 47 random cases with a rate, most of them small, a separate search from other random starts gave one over ten times higher in 1 (2%), by 300,000 times, and over ten times lower in 2.", "DFT refines only the potential's lowest saddle for a stage, unless that fails. ", "No site's model was checked against a measurement on a surface. So a small difference between two sites may be chance."], "molecules": {"CH3CH2SH": {"spin": "singlet", "reacting_bonds": ["H–S 1.34 Å, order 0.97"], "dipole_D": 1.69, "symmetry_number": 1}, "cyclo[CH2SiH2CH2SiH2]": {"spin": "singlet", "reacting_bonds": ["Si–C 1.89 Å, order 1.03"], "charges_e": ["Si +0.34"], "dipole_D": 0.4, "symmetry_number": 2}, "CH3CH2SSiH2CH2SiH2CH3": {"spin": "singlet", "reacting_bonds": ["H–C 1.10 Å, order 0.93", "Si–S 2.13 Å, order 1.12"], "charges_e": ["Si +0.29"], "dipole_D": 1.5, "symmetry_number": 1}}, "the_parted_bond_in_the_product": "H–S 4.80 Å, order 0.00", "reaction_enthalpy_at_298_K_kJ_mol": {"ωB97M-V": -136.2, "PW6B95-D3(BJ)": -135.1, "PBE0-D3(BJ)": -139.8, "r²SCAN-D4": -139.2, "CCSD(T)": -137.3, "range": "4.7 kJ/mol, 3% of their mean size", "signs": "agree"}, "of_which_zero_point_kJ_mol": 12.9, "reaction_entropy_at_298_K_J_mol_K": -155.1, "ωB97M-V_reaction_free_energy_at_1_bar_kJ_mol": {"100 °C": -77.4, "200 °C": -60.7, "300 °C": -43.9, "400 °C": -27.0}, "paths": [{"whole_spin": "singlet", "tries": 176, "path": "The lowest found. A lower one may exist.", "stages": [{"saddle_between": "the reactants' complex and the product, by descents on the potential, whose saddle is like this one", "imaginary_mode_cm-1": "965i", "enthalpy_over_the_free_reactants_at_298_K_kJ_mol": {"ωB97M-V": 168.2, "PW6B95-D3(BJ)": 158.6, "PBE0-D3(BJ)": 144.5, "r²SCAN-D4": 143.0, "CCSD(T)": 170.2, "range": "27.2 kJ/mol, 17% of their mean size", "signs": "agree"}, "of_which_zero_point_kJ_mol": -1.9, "entropy_at_298_K_J_mol_K": -173.9, "parting": ["H–S 1.77 Å, order 0.36", "Si–C 2.15 Å, order 0.56"], "forming": ["H–C 1.30 Å, order 0.45", "Si–S 2.49 Å, order 0.61"], "other_bonds_between_the_two": ["H–Si 1.82 Å, order 0.19"], "charge_on_the_first_reactants_atoms_e": -0.12, "structure_Å": "C 0.00 0.00 0.00; H -0.42 -0.94 -0.40; H 0.11 0.71 -0.84; H 1.01 -0.21 0.39; C -0.89 0.58 1.09; H -1.91 0.77 0.69; H -1.01 -0.13 1.92; S -0.23 2.13 1.76; H -1.86 2.84 1.86; C -3.07 3.28 1.71; H -3.41 2.34 2.16; H -3.09 4.08 2.48; Si -4.15 3.84 0.26; H -4.51 2.65 -0.56; H -5.38 4.51 0.74; C -2.81 4.86 -0.50; H -2.79 5.87 -0.06; H -2.75 4.93 -1.59; Si -1.48 3.73 0.32; H -1.34 2.70 -0.73; H -0.47 4.69 0.83"}]}], "rates": {"°C": [100, 200, 300, 400], "log10_rate_constant_cm3_per_molecule_and_s": {"ωB97M-V": [-38.8, -33.8, -30.5, -28.2], "PW6B95-D3(BJ)": [-37.5, -32.8, -29.7, -27.4], "PBE0-D3(BJ)": [-35.5, -31.2, -28.4, -26.3], "r²SCAN-D4": [-35.3, -31.1, -28.2, -26.2], "CCSD(T)": [-39.1, -34.1, -30.7, -28.3], "range": [3.8, 3.0, 2.5, 2.1]}, "ωB97M-V_log10_chance_per_collision": [-29.4, -24.4, -21.2, -18.9], "ωB97M-V_limited_at_300_°C_by": "a saddle", "ωB97M-V_tunnelling_factor_at_the_highest_saddle": [1.9, 1.5, 1.3, 1.2]}, "run_times": ["search over shapes, conformers and spins, with the learned potential OrbMol-v2, 3 runs (9 to 21 atoms): 21 to 42 s each on 4 vCPUs (AMD EPYC, Intel Xeon).", "ωB97X-D3(BJ) relaxations and vibrations, and single points in four functionals, in PySCF, 2 runs (9 to 12 atoms): 141 to 348 s each on 4 vCPUs (AMD EPYC).", "ωB97X-D3(BJ) relaxations and vibrations, and single points in four functionals, in PySCF (21 atoms): 1,170 s on 8 vCPUs (AMD EPYC).", "search for a reaction's path, with the learned potential OrbMol-v2, 2 runs (21 atoms): 546 to 594 s each on 16 vCPUs (AMD EPYC).", "ωB97X-D3(BJ) saddle search and vibrations, and single points in four functionals, in PySCF (21 atoms): 1,346 s on 8 vCPUs (AMD EPYC).", "CCSD(T) in a triple-zeta basis, and MP2 in that and a quadruple-zeta one, in PySCF, 2 runs (21 atoms): 2,717 to 3,055 s each on 32 vCPUs (AMD EPYC, Intel Xeon).", "CCSD(T) in a triple-zeta basis, and MP2 in that and a quadruple-zeta one, in PySCF (9 atoms): 85 s on 4 vCPUs (AMD EPYC).", "CCSD(T) in a triple-zeta basis, and MP2 in that and a quadruple-zeta one, in PySCF (12 atoms): 430 s on 8 vCPUs (Intel Xeon)."]}